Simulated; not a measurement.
{"formula": "In7Se10", "space_group": "R32", "property": "effective masses", "method": {"name": "r²SCAN+rVV10 without spin–orbit coupling or phonons, as the bare bands' conductivity masses, averaged over each edge's carriers at 300 K", "program": "The DFT code and BoltzTraP2 26.3.1", "known_error": "We have no test on bands as narrow as its holes', whose masses depend strongly on the functional, and whose real carriers often hop as small polarons, while in our tests the electrons' masses of 12 semiconductors were 8% off HSE06's."}, "notes": ["A carrier's mass is the harmonic mean over directions.", "The distance to the next band is the least at one k-point, among the states within 0.1 eV of the edge.", "Spin–orbit coupling on its heavy atoms can change the masses markedly.", "Coordinates of k are in the reciprocal axes of the conventional cell.", "The remaining notes are on the crystal's structure and ground state.", "The gap in r²SCAN+rVV10 is typically 20 to 30% too narrow, by our tests."], "structure": {"cell": {"a": 13.913, "c": 17.938}, "sites": [["In", "6c", 0, 0, 0.0766], ["In", "18f", -0.0008, 0.5753, 0.7485], ["In", "18f", 0.0881, 0.8915, 0.2708], ["Se", "6c", 0, 0, 0.3336], ["Se", "9d", 0.3984, 0, 0], ["Se", "9e", 0.8357, 0, 0.5], ["Se", "18f", 0.031, 0.5689, 0.3966], ["Se", "18f", 0.0448, 0.1936, 0.132]], "relaxed_in": "r²SCAN+rVV10", "starting_structure": "a guess, made by putting other elements into another crystal's structure, and relaxing or resizing it with learned potentials"}, "values": {"electron_mass_mₑ": 0.22, "electron_density_of_states_mass_mₑ": 0.21, "effective_density_of_conduction_states_at_300_K_per_cm3": 2.4e+18, "conduction_bottom_at": "Γ", "distance_to_the_next_conduction_band_eV": 0.8, "hole_mass_mₑ": 4.3, "hole_masses_by_direction_mₑ": {"in the ab plane": 4.1, "along c": 4.6}, "hole_density_of_states_mass_mₑ": 6.9, "effective_density_of_valence_states_at_300_K_per_cm3": 4.5e+20, "valence_top_at": "zone-boundary point k = (0.5, 0, 0.5)", "distance_to_the_next_valence_band_eV": 0.05}, "ground_state": {"method": "r²SCAN+rVV10", "program": "dft", "energy_above_hull_meV_per_atom": 10, "magnetic_order": "none"}, "run_times": {"this_property": ["r²SCAN+rVV10 single point with band energies, 6 runs (34 atoms, 3×3×3 k-mesh): from 29 s (bands at 12 k-points) to 5.9 min (bands at 320 k-points) on 16 vCPUs (AMD EPYC), summing to 18 min.", "BoltzTraP2, band interpolation and Boltzmann transport (34 atoms, 6 bands, 274 irreducible k-points): 6 s on 4 vCPUs (AMD EPYC).", "Together these used 4.9 vCPU-hours."]}}